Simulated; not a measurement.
{"reaction": "NbHCp2 + NH3 → NbH2(NH2)Cp2", "what": "Oxidative addition in the gas: the metal inserts into the N–H bond of NH3.", "abbreviations": {"Cp": "cyclopentadienyl, C5H5"}, "about": "One reaction of two uncharged molecules in the gas. The first is a precursor for atomic layer or chemical vapour deposition, a fragment of one or the product of its earlier exchanges, and the other a co-reactant, etchant, by-product or radical that it may meet. Such reactions run where doses overlap, and are only analogues of those on a surface. The reaction was listed by rule, so the same pair may react faster in another way, and its molecules may never have been made. Each is taken as a monomer, though some, such as BH3 and many of Al's, dimerise. Formulas show which atoms are joined, and no multiple bonds.", "method": {"program": "PySCF 2.15.1, in Gaussian basis sets with density fitting. Elements beyond Kr have scalar-relativistic core potentials, and lighter ones no relativity.", "search": "The learned potential OrbMol-v2 searched each molecule's shapes, conformers and spins. It sought the path from random guesses with the bonds half made, and by drawing the free molecules together, and followed each saddle down on both sides. Isomers of one complex are taken to interconvert freely.", "structures": "The lowest few forms of each molecule and the lowest path's saddles were relaxed in ωB97X-D3(BJ), in def2-TZVP with def2-SVP on C and H. So were that path's intermediates, and the reactants' complex and the deepest one where the potential binds them by over 34 kJ/mol, in one whole spin. That functional also gave the harmonic vibrations (by finite differences), the dipoles, the Mayer bond orders and the Hirshfeld charges, whose free atoms are spherical, spin-restricted Hartree–Fock ones.", "energies": "Single points on those structures in def2-TZVPD, with no counterpoise correction. ωB97M-V is the main method, and each molecule has the spin that is lowest in it. Open shells are unrestricted, and so is a singlet saddle, pair's complex or molecule with a partly filled d shell, where ωB97X-D3(BJ) finds that lower. Those states were tested for stability only in that functional, from which the others start. The d⁰ molecules of Cr, Ru and Os were tested too, unless a doubt says otherwise, but are taken as open shells only where all four functionals prefer that by 8 kJ/mol or more, since exact exchange favours it. Other singlet molecules are restricted and untested. r²SCAN has no exact exchange, and usually puts barriers too low. Spin–orbit coupling is left out, but for the levels of free O, OH and halogen atoms, which are from separate first-order PBE0 runs in our DFT code.", "thermal_terms": "Ideal gases at 1 bar, of rigid rotors with unscaled harmonic vibrations, each in one conformer. The entropy of modes under about 100 cm⁻¹ is damped by Grimme's formula. All the methods share these terms.", "rates": "Transition-state theory from the free reactants over each saddle, with Eckart's tunnelling. That is in series with their meeting, as hard spheres 5 Å across, and with the products' parting, by detailed balance with such a meeting (or for a single product, with its falling apart at kT/h). They're forward rates, in the limit of high pressure, with any complex in a steady state. An error of 10 kJ/mol changes one eightfold at 300 °C. The shared entropies' error can be tenfold too, and isn't in the spread."}, "known_errors": ["Against measurements on small molecules, ωB97M-V missed three of our five marks. Its reaction enthalpies are off by 7 kJ/mol on average (8%) in 27 cases with no transition metal, which passed, and by 20 (24%) in 14 with one, which missed. Its 16 rates of abstraction are off threefold on average, which passed. Its 12 other rates are off twentyfold, and their changes between like cases by 106%, which missed. The worst are its only two of transition metals: Ti(NMe2)4 with NH3 is ten million times too slow, for no known reason, and Fe(CO)4 with H2, which changes spin, 20,000 times too fast. Its 20 activation energies are off by 7 kJ/mol (42%), which missed. In that order CCSD(T), which lacks that Ti case, is off by 6%, 16%, elevenfold, eightfold and 21%. Four more cases have no calculated rate. Nearly all the rates are of silanes and germanes, and none is of Mo, W, Ru, Rh or Ir, nor of an exchange between centres, a silylation, an addition to an oxo or a transfer of O.", "In 47 random cases with a rate, most of them small, a separate search from other random starts gave one over ten times higher in 1 (2%), by 300,000 times, and over ten times lower in 2.", "DFT refines only the potential's lowest saddle for a stage, unless that fails. "], "molecules": {"NbHCp2": {"spin": "triplet", "other_spins_over_it_kJ_mol": {"singlet, as one determinant that mixes spins (⟨S²⟩ is 1.00 in ωB97M-V), so the pure spin's gap can be twice this": {"ωB97M-V": 26.4, "PW6B95-D3(BJ)": 23.9, "PBE0-D3(BJ)": 23.8, "r²SCAN-D4": 21.6}}, "charges_e": ["Nb +0.39"], "dipole_D": 1.77, "symmetry_number": 2}, "NH3": {"spin": "singlet", "reacting_bonds": ["N–H 1.01 Å, order 1.00"], "charges_e": ["N -0.33"], "dipole_D": 1.7, "symmetry_number": 3}, "NbH2(NH2)Cp2": {"spin": "singlet", "reacting_bonds": ["Nb–N 2.07 Å, order 1.04", "Nb–H 1.73 Å, order 0.84"], "charges_e": ["Nb +0.55"], "dipole_D": 1.95, "symmetry_number": 2}}, "the_parted_bond_in_the_product": "N–H 2.16 Å, order 0.00", "reaction_enthalpy_at_298_K_kJ_mol": {"ωB97M-V": -28.4, "PW6B95-D3(BJ)": -40.9, "PBE0-D3(BJ)": -32.8, "r²SCAN-D4": -46.4, "range": "18.0 kJ/mol, 48% of their mean size", "signs": "agree"}, "of_which_zero_point_kJ_mol": 9.7, "reaction_entropy_at_298_K_J_mol_K": -176.4, "ωB97M-V_reaction_free_energy_at_1_bar_kJ_mol": {"100 °C": 37.3, "200 °C": 54.8, "300 °C": 72.1, "400 °C": 89.1}, "paths": [{"whole_spin": "singlet", "tries": 208, "path": "The lowest found. A lower one may exist.", "stages": [{"saddle_between": "the reactants' complex and the product, by descents on the potential, whose saddle is like this one", "imaginary_mode_cm-1": "1282i", "enthalpy_over_the_free_reactants_at_298_K_kJ_mol": {"ωB97M-V": 57.4, "PW6B95-D3(BJ)": 43.8, "PBE0-D3(BJ)": 45.5, "r²SCAN-D4": 35.1, "range": "22.3 kJ/mol, 49% of their mean size", "signs": "agree"}, "of_which_zero_point_kJ_mol": 0.3, "entropy_at_298_K_J_mol_K": -163.3, "parting": ["N–H 1.41 Å, order 0.23"], "forming": ["Nb–N 2.29 Å, order 0.63", "Nb–H 1.74 Å, order 0.60"], "charge_on_the_first_reactants_atoms_e": 0.18, "structure_Å": "Nb 0.00 0.00 0.00; C 0.27 -2.40 0.25; H 1.25 -2.86 0.30; C -0.48 -1.89 1.34; H -0.18 -1.93 2.39; C -1.70 -1.37 0.83; H -2.51 -0.95 1.42; C -1.71 -1.53 -0.59; H -2.52 -1.29 -1.26; C -0.47 -2.16 -0.93; H -0.14 -2.41 -1.94; C -0.98 1.53 1.44; H -1.96 1.34 1.90; C -0.76 2.21 0.20; H -1.51 2.67 -0.43; C 0.66 2.28 0.03; H 1.16 2.70 -0.84; C 1.29 1.69 1.15; H 2.36 1.59 1.30; C 0.28 1.21 2.02; H 0.45 0.70 2.96; H 1.70 -0.40 -0.12; N 0.44 0.45 -2.20; H 0.24 -0.32 -2.81; H -0.73 0.65 -1.44; H 1.44 0.64 -2.26"}]}, {"whole_spin": "triplet", "tries": 240, "path": "The lowest found. A lower one may exist.", "stages": [{"saddle_between": "the reactants' complex and the product, by descents on the potential, whose saddle is like this one", "imaginary_mode_cm-1": "512i", "enthalpy_over_the_free_reactants_at_298_K_kJ_mol": {"ωB97M-V": 203.0, "PW6B95-D3(BJ)": 188.1, "PBE0-D3(BJ)": 190.8, "r²SCAN-D4": 170.9, "range": "32.1 kJ/mol, 17% of their mean size", "signs": "agree"}, "of_which_zero_point_kJ_mol": -8.6, "entropy_at_298_K_J_mol_K": -137.4, "parting": ["N–H 1.65 Å, order 0.28"], "forming": ["Nb–N 2.16 Å, order 0.55", "Nb–H 1.82 Å, order 0.64"], "charge_on_the_first_reactants_atoms_e": 0.06, "spin_on_them": 1.25, "structure_Å": "Nb 0.00 0.00 0.00; C -0.77 2.16 0.68; H -1.57 2.65 0.14; C 0.63 2.25 0.40; H 1.08 2.82 -0.42; C 1.32 1.49 1.37; H 2.40 1.37 1.44; C 0.36 0.94 2.27; H 0.58 0.31 3.13; C -0.92 1.37 1.86; H -1.87 1.11 2.34; C -0.95 -1.95 1.75; H -0.84 -1.89 2.83; C -2.04 -1.50 1.00; H -2.96 -1.07 1.40; C -1.75 -1.70 -0.39; H -2.45 -1.53 -1.21; C -0.47 -2.30 -0.48; H 0.02 -2.63 -1.39; C 0.07 -2.36 0.83; H 1.03 -2.79 1.09; H 1.70 -0.44 -0.04; N 0.36 -0.02 -2.13; H -0.05 -0.66 -2.80; H 0.71 0.79 -2.64; H -0.97 0.65 -1.40"}]}], "rates": {"whole_spin": "singlet", "°C": [100, 200, 300, 400], "log10_rate_constant_cm3_per_molecule_and_s": {"ωB97M-V": [-22.4, -20.7, -19.5, -18.6], "PW6B95-D3(BJ)": [-20.5, -19.2, -18.3, -17.6], "PBE0-D3(BJ)": [-20.8, -19.4, -18.4, -17.7], "r²SCAN-D4": [-19.3, -18.2, -17.5, -16.9], "range": [3.1, 2.5, 2.0, 1.7]}, "ωB97M-V_log10_chance_per_collision": [-13.2, -11.5, -10.4, -9.5], "ωB97M-V_limited_at_300_°C_by": "a saddle", "ωB97M-V_tunnelling_factor_at_the_highest_saddle": [3.4, 2.0, 1.6, 1.4]}, "doubts": ["A single product has to lose its energy in collisions, so at a reactor's low pressure the rate can be far lower, or the product may fall apart in another way.", "Some of these results are doubtful; see the notes after them."], "notes_on_the_results": {"doubts": ["The rate is the singlet path's, which the reactants in their lowest spins can reach only by a change of spin. That crossing wasn't calculated, and can make it far slower.", "The triplet path, which the reactants enter with no crossing, gives a log10 rate constant of -31.7 at 300 °C in ωB97M-V, which is what would remain if they never crossed on the way in."]}, "run_times": ["search over shapes, conformers and spins, with the learned potential OrbMol-v2, 2 runs (4 to 22 atoms): 12 to 306 s each on 4 vCPUs (AMD EPYC).", "ωB97X-D3(BJ) relaxations and vibrations, and single points in four functionals, in PySCF, 2 runs (22 to 26 atoms): 3,748 to 5,531 s each on 8 vCPUs (AMD EPYC).", "ωB97X-D3(BJ) relaxations and vibrations, and single points in four functionals, in PySCF (4 atoms): 16 s on 4 vCPUs (AMD EPYC).", "search over shapes, conformers and spins, with the learned potential OrbMol-v2 (26 atoms): 164 s on 16 vCPUs (AMD EPYC).", "search for a reaction's path, with the learned potential OrbMol-v2, 4 runs (26 atoms): 990 to 2,472 s each on 16 vCPUs (AMD EPYC, Intel Xeon).", "ωB97X-D3(BJ) saddle search and vibrations, and single points in four functionals, in PySCF, 2 runs (26 atoms): 2,800 to 7,313 s each on 8 vCPUs (Intel Xeon)."]}